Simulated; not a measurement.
{"formula": "La6PdCl11", "space_group": "C2/m", "property": "Bader charges", "method": {"name": "r²SCAN+rVV10, with Bader's analysis of the density", "program": "our DFT code", "known_error": "In our tests on over 100 crystals, our DFT code's and VASP's mean charges of an element differed by 0.01 e in the median, and by about 0.3 e at most, in perchlorates, where our DFT code's match a calculation with all the electrons."}, "notes": ["Sites are numbered by element in the order of the structure's list, and are given only where an element's atoms differ by 0.05 e or more.", "A Bader charge is not an oxidation state: in a salt it's usually smaller, and in an alloy it also counts how the atoms share the space.", "Our own script averages the atoms' charges, and gives any maximum of the density on a bond between two like atoms of a non-metal or metalloid to those atoms.", "The remaining notes are on the crystal's structure and ground state.", "r²SCAN+rVV10 can choose the wrong magnetic order, or give one to a crystal that really has none."], "caution": "The crystal's structure or ground state is in some doubt; see the notes after the results.", "structure": {"cell": {"a": 10.411, "b": 12.876, "c": 7.5, "beta": 94.7}, "sites": [["La", "4i", 0.2015, 0, 0.245], ["La", "8j", 0.1384, 0.1564, 0.7672], ["Pd", "2a", 0, 0, 0], ["Cl", "2c", 0, 0, 0.5], ["Cl", "4i", 0.3119, 0, 0.6335], ["Cl", "8j", 0.1248, 0.2181, 0.3625], ["Cl", "8j", 0.1509, 0.356, 0.9455]], "relaxed_in": "r²SCAN+rVV10", "starting_structure": "a guess, made by putting other elements into another crystal's structure, and relaxing or resizing it with learned potentials"}, "values": {"mean_charges_e": {"La": 1.78, "Pd": -2.21, "Cl": -0.77}, "charges_of_unlike_sites_e": {"La1": 1.69, "La2": 1.83, "Cl1": -0.81, "Cl2": -0.76, "Cl3": -0.78, "Cl4": -0.75}, "mean_basin_volumes_Å3": {"La": 22.6, "Pd": 35.3, "Cl": 29.2}}, "ground_state": {"method": "r²SCAN+rVV10", "program": "our DFT code", "energy_above_hull_meV_per_atom": 5, "magnetic_order": "ferromagnetic", "kind_of_order_is_decided_in_this_method": false}, "notes_on_the_results": {"notes": ["The remaining notes are on the crystal's structure and ground state.", "The magnetic order is undecided, since a rougher run with opposed spins, which are slight within the atomic spheres, ended near or below parallel spins and wasn't followed up.", "In r²SCAN+rVV10, a gap as narrow as this crystal's is often half the real one, or less."]}, "run_times": {"this_property": ["Our DFT code, r²SCAN+rVV10 single point with Bader charges (18 atoms, 80 k-points, spin-polarised): 98 s on 16 vCPUs (Intel Xeon)."]}}